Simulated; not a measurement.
{"formula": "Ba6Nb2O11", "space_group": "P1", "property": "band gap", "method": {"name": "HSE06, without phonons or spin–orbit coupling, but for the values that name the coupling", "program": "dft"}, "notes": ["Coordinates of k are in the reciprocal axes of the conventional cell."], "structure": {"cell": {"a": 6.188, "b": 6.196, "c": 20.402, "alpha": 91.09, "beta": 97.44, "gamma": 119.54}, "sites": [["Ba", "1a", 0, 0, 0], ["Ba", "1a", 0.0391, 0.4949, 0.6838], ["Ba", "1a", 0.1097, 0.0774, 0.1837], ["Ba", "1a", 0.1797, 0.0384, 0.3732], ["Ba", "1a", 0.2681, 0.6294, 0.8735], ["Ba", "1a", 0.3885, 0.1807, 0.7159], ["Ba", "1a", 0.4752, 0.7615, 0.2161], ["Ba", "1a", 0.5282, 0.7223, 0.4058], ["Ba", "1a", 0.6174, 0.2939, 0.9053], ["Ba", "1a", 0.659, 0.8078, 0.5894], ["Ba", "1a", 0.7249, 0.3666, 0.0888], ["Ba", "1a", 0.9385, 0.4379, 0.5006], ["Nb", "1a", 0.2952, 0.1173, 0.5447], ["Nb", "1a", 0.3641, 0.6821, 0.0447], ["Nb", "1a", 0.7561, 0.3992, 0.2947], ["Nb", "1a", 0.8281, 0.8347, 0.7946], ["O", "1a", 0.0058, 0.5313, 0.3712], ["O", "1a", 0.0275, 0.4567, 0.9885], ["O", "1a", 0.1259, 0.8378, 0.6024], ["O", "1a", 0.1973, 0.9927, 0.8256], ["O", "1a", 0.1991, 0.7991, 0.1048], ["O", "1a", 0.2346, 0.3456, 0.6014], ["O", "1a", 0.3136, 0.4092, 0.1038], ["O", "1a", 0.3648, 0.8955, 0.4895], ["O", "1a", 0.4165, 0.9578, 0.9868], ["O", "1a", 0.4411, 0.4004, 0.2946], ["O", "1a", 0.4591, 0.6219, 0.7634], ["O", "1a", 0.4641, 0.387, 0.4854], ["O", "1a", 0.5226, 0.5571, 0.985], ["O", "1a", 0.5734, 0.0609, 0.3259], ["O", "1a", 0.6245, 0.2343, 0.6042], ["O", "1a", 0.7032, 0.9018, 0.0988], ["O", "1a", 0.7678, 0.9583, 0.8715], ["O", "1a", 0.8066, 0.2653, 0.2181], ["O", "1a", 0.8288, 0.5202, 0.7948], ["O", "1a", 0.8851, 0.738, 0.2636], ["O", "1a", 0.8872, 0.01, 0.7181], ["O", "1a", 0.9589, -0.0014, 0.4858]], "relaxed_in": "r²SCAN", "starting_structure": "a guess, made by putting other elements into another crystal's structure, and relaxing or resizing it with learned potentials"}, "values": {"band_gap_eV": 4.91, "gap_type": "indirect", "valence_top_at": "zone-boundary point k = (0.5, 0, −0.5)", "conduction_bottom_at": "zone-boundary point k = (−0.5, 0.5, 0.5)", "least_direct_gap_eV": 4.94, "least_direct_gap_at": "zone-boundary point k = (−0.5, 0.5, 0.5)", "band_gap_with_spin_orbit_eV": 4.91}, "ground_state": {"method": "r²SCAN", "program": "dft", "energy_above_hull_meV_per_atom": 0, "band_gap_eV": 3.91, "magnetic_order": "none"}, "notes_on_the_results": {"notes": ["Spin–orbit coupling doesn't change the gap in r²SCAN on this structure, and so is taken not to change HSE06's."], "on_the_method": {"known_error": "In our tests on 35 oxides of early transition metals to which it gave over 4 eV, HSE06's gap was always wider than the measured one, mostly an edge of absorption, by 1.0 eV on average."}}, "run_times": {"this_property": ["HSE06 single point with band energies (38 atoms, 9 k-points, bands at 5 k-points): 70 s on 16 vCPUs (AMD EPYC).", "r²SCAN+SOC single point with band energies (38 atoms, 16 k-points, with a search for the band edges over many further k-points): 4.6 min on 16 vCPUs (AMD EPYC).", "Together these used 92 vCPU-minutes.", "Of these, the runs added for a study of the band edges with spin–orbit coupling (methods run: r²SCAN+SOC) used 73 vCPU-minutes.", "A calculation may also rest on runs that weren't added for it."]}}